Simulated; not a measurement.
{"property": "nucleation of a metal on a surface: a small cluster, flat against heaped", "metal": "W", "atoms": 3, "substrate": "bare TiN(111), ending in Ti", "series": ["W clusters on bare TiN(111), ending in Ti, by the number of atoms", "Clusters of 3 atoms on bare TiN(111), ending in Ti, by the metal", "Clusters of 3 W atoms, by the substrate"], "slab": "The slab was cut from the bulk crystal, with 7 atomic layers, of which 4 are Ti. The lowest 3 are held at the bulk's places. A held layer of O covers its back. Its cell has 96 atoms. This slab's lowest state is magnetic in r²SCAN+rVV10, and more weakly so in RPBE, which wasn't checked against a measurement.", "method": "Plane-wave PAW DFT, with a dipole correction, a 3×3 k-mesh and 0.15 eV of Gaussian smearing, from which the energies are extrapolated to none. PBEsol (cutoff 510 eV) chose the structures. r²SCAN+rVV10 (570 eV) and RPBE (510 eV) relaxed those again wherever they give a value, with no wider search. All are on r²SCAN+rVV10's lattice. In the DFT code each final energy had a search for lower electronic states with collinear spins, which doesn't try every magnetic order. There is no spin–orbit, zero-point or thermal term, and no vibrations were calculated. The free atom is in each method's lowest state, which needn't be the real atom's.", "search": "The learned potentials PET-MAD-S v1.6.0 and PET-OMat-S v1.0.0 (with D3) and a third one relaxed 370 random, grown and altered starts, and any that split or came within 4.3 Å of its periodic image was dropped. PBEsol at 450 eV on a 2×2 k-mesh shifted off Γ began to relax 9 of their low structures, and went on with 4, of which 2 had the full settings. A potential also chose some of the relaxations' steps, but every structure here ends on DFT's own forces (at most 0.06 eV/Å, or 0.08 in the other relaxed methods).", "definitions": "A cluster is heaped if an atom sits on top of others, or stands over 1.2 Å above one and clearly further from the slab, so an upright one counts. Any other is called flat, and can be tilted, puckered or even three-dimensional. Either may be a saddle. One under which a bond of the slab has parted counts apart, as reacted. Reactions, alloying and defects weren't searched for. But for their difference, the energies are of the lower of flat and heaped, and a positive binding is a gain.", "known_errors": "This method missed our own marks against measurements. In r²SCAN+rVV10, dimers' binding on metals had a median error of 47% (0.09 eV; always guessing the measured median gives 34%), too strong in 6 of 14, with the right sign in 10 of 11 changes over 0.1 eV. Lone atoms' binding, nearly all on metals, had a median error of 26% (0.53 eV; always guessing the measured median gives 15%), too strong in 21 of 26, with the right sign in 48 of 62 changes over 0.1 eV. Whether the flat cluster of six is the lower gave the observed wetting in 50 of 59 pairs, and wrongly said 'wets' in 9 and 'does not wet' in 0, while guessing that metals alone are wetted gets 50. No nitride, silica or passivated face was among these. A search of twice the effort from another seed, on 25 random pairs of this sort, ended over 0.1 eV lower for 8 of 129 structures and as much higher for 1 (by at most 1.2 eV, or 11% of that one's binding against free atoms). It found 6 forms that the first hadn't, and missed 3. With a denser mesh (and a metal one layer thicker) or a wider sheet, the binding per atom of 12 clusters of four against free atoms moved by at most 0.09 eV (2%). Heaped less flat moved by at most 0.11 eV (10% of its mean size), but for one case whose new search missed the lowest heap, by 2.0 eV.", "doubts": ["Some of these results are doubtful; see the notes after them."], "energies_eV": {"binding per atom, against lone adatoms": {"PBEsol": 1.1, "r²SCAN+rVV10": 1.07, "RPBE": 1.03}, "binding of the last atom, against a lone adatom": {"PBEsol": 1.56, "r²SCAN+rVV10": 1.58, "RPBE": 1.47}, "energy per atom over the bulk metal": {"PBEsol": 1.76, "r²SCAN+rVV10": 1.88, "RPBE": 1.54}, "binding per atom, against free atoms": {"PBEsol": 7.38, "r²SCAN+rVV10": 6.47, "RPBE": 6.12}}, "agreement_on_the_sign": {"binding per atom, against lone adatoms": "all 3 methods agree"}, "forms_not_found": {"heaped": "The potentials' search gave no heaped structure, so DFT tried none."}, "structures_in_PBEsol": {"surface_cell_ang": [[10.35, 0.0], [-5.17, 8.96]], "flat": {"shape": "planar", "raised_atoms": 0, "distances_between_neighbours_ang": [2.46, 2.46, 2.46], "each_atom's_nearest_in_the_slab_ang": ["Ti 2.52, Ti 2.81", "Ti 2.52, Ti 2.81", "Ti 2.52, Ti 2.81"], "heights_over_the_clean_slab's_highest_atom_but_H_ang": [2.12, 2.12, 2.12], "largest_move_of_a_slab_atom_but_H_ang": 0.09, "bader_charge_e": -1.7, "atoms'_Hirshfeld_moments_muB": [0.0, 0.0, 0.0], "moment_of_the_cell_muB": 0.0, "work_function_eV": 3.91, "binding_within_the_cluster_lifted_off_and_frozen_eV": 10.06, "binding_of_that_frozen_cluster_to_the_slab_eV": 12.09, "distance_to_its_periodic_image_ang": 8.1, "atoms_from_its_middle_ang": ["W 0.47 1.34 0.00", "W 0.93 -1.07 0.00", "W -1.40 -0.27 0.00"], "nearest_slab_atoms_ang": ["Ti -0.85 1.46 -2.14", "Ti 1.70 0.00 -2.14", "Ti -0.84 -1.47 -2.14", "Ti -3.38 0.00 -2.10", "Ti 1.70 2.93 -2.10", "Ti 1.69 -2.93 -2.10"]}}, "lone_adatom": {"binding_against_the_free_atom_eV": {"PBEsol": 6.28, "r²SCAN+rVV10": 5.4, "RPBE": 5.09}, "in_PBEsol": {"each_atom's_nearest_in_the_slab_ang": ["Ti 2.48, Ti 2.48, Ti 2.48"], "heights_over_the_clean_slab's_highest_atom_but_H_ang": [1.85], "largest_move_of_a_slab_atom_but_H_ang": 0.09, "bader_charge_e": -0.87, "atoms'_Hirshfeld_moments_muB": [-0.4], "moment_of_the_cell_muB": 3.4, "work_function_eV": 4.37}}, "free_atom's_unpaired_electrons": {"PBEsol": 6.0, "r²SCAN+rVV10": 6.0, "RPBE": 6.0}, "bulk_metal_cohesive_energy_eV": {"PBEsol": 9.14, "r²SCAN+rVV10": 8.35, "RPBE": 7.66}, "clean_slab_in_PBEsol": {"work_function_eV": 4.6}, "other_runs": "Those of the lone adatom, the clean slab and the other references are in this pair's record of two atoms, and each smaller cluster's in its own.", "notes_on_the_results": {"doubts": ["Under the lone adatom, the slab's own moment changed by -3 μB in PBEsol.", "Under the flat cluster of 2, the slab's own moment changed by -5 μB in PBEsol.", "Under the flat cluster, the slab's own moment changed by -7 μB in PBEsol.", "The program questioned the state or energy of the lone adatom in PBEsol (unconfirmed_state), the lone adatom in r²SCAN+rVV10 (unconfirmed_state), the lone adatom in RPBE (unconfirmed_state), the flat cluster of 2 in PBEsol (unconfirmed_state), the flat cluster of 2 in r²SCAN+rVV10 (unconfirmed_state) and the flat cluster of 2 in RPBE (unconfirmed_state).", "The clean slab is magnetic in PBEsol, r²SCAN+rVV10 and RPBE, which may be an artefact, and the energies there include whatever of that magnetism the metal quenches."]}, "run_times": ["relaxations with a learned potential, and not DFT, 3 runs (99 atoms): 3 to 9 s each on one shared H100.", "search for a cluster's structures on the learned potential PET-MAD-S v1.6.0 (99 atoms): 296 s on 8 vCPUs (Intel Xeon).", "search for a cluster's structures on the learned potential PET-OMat-S v1.0.0 (99 atoms): 325 s on 8 vCPUs (Intel Xeon).", "PBEsol points of a first look at a cluster, in the DFT code, 5 runs (99 atoms): 179 to 256 s each on 16 vCPUs (AMD EPYC).", "PBEsol points of a first look at a cluster (first steps chosen on PET-MAD-S v1.6.0, corrected to them), in the DFT code (99 atoms): 194 s on 16 vCPUs (AMD EPYC).", "PBEsol points of a first look at a cluster (first steps chosen on PET-OMat-S v1.0.0, corrected to them), in the DFT code, 3 runs (99 atoms): 200 to 203 s each on 16 vCPUs (AMD EPYC).", "PBEsol points that relax a cluster, in the DFT code, 3 runs (99 atoms): 48 to 125 s each on 16 vCPUs (AMD EPYC).", "PBEsol points that relax a cluster (first steps chosen on PET-OMat-S v1.0.0, corrected to them), in the DFT code (99 atoms): 525 s on 16 vCPUs (AMD EPYC).", "PBEsol points that relax a cluster, with the search for lower states, in the DFT code (99 atoms): 384 s on 32 vCPUs (AMD EPYC).", "PBEsol points that relax a cluster, with the search for lower states (first steps chosen on PET-OMat-S v1.0.0, corrected to them), in the DFT code (99 atoms): 510 s on 32 vCPUs (AMD EPYC).", "r²SCAN+rVV10 points that relax a cluster, with the search for lower states, in the DFT code (99 atoms): 1,574 s on 32 vCPUs (AMD EPYC).", "RPBE points that relax a cluster, with the search for lower states, in the DFT code (99 atoms): 537 s on 32 vCPUs (AMD EPYC).", "PBEsol single points of a cluster lifted off its slab, with the search for lower states, in the DFT code (3 atoms): 33 s on 8 vCPUs (AMD EPYC)."]}